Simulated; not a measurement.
{"material": "I-4 BPO₄(100) on Fm-3m LaP(100)", "family": "junctions of semiconductors and insulators", "design": {"substrate": "LaP", "film": "BPO4", "fit": 1}, "method": "One abrupt interface between two stoichiometric slabs in vacuum, at 0 K, with the film strained to the substrate. Indices are on the axes of each space group's standard setting. Each crystal was relaxed beforehand in r²SCAN+rVV10 in VASP. The learned potential PET-MAD ranked its faces and endings, and with D3 chose the arrangement, and but for magnetic metals and some other magnets set the film's thinning and inner displacements and each slab's far face, which DFT holds as they are. r²SCAN+rVV10 in our DFT code (PAW, 480 eV, dipole correction) relaxed up to 6 Å on each side of the interface, and the same atoms of each slab alone, for up to three pairs of endings. The values are those of the pair with the highest work of separation less the cost of its two cuts, which is the potential's less what the bare slabs gain in DFT. Band edges are those of the unstrained bulk crystals in HSE06, plus any spin–orbit shift from r²SCAN in VASP, lined up by the atoms' potentials in each slab's middle, and followed to the interface along any field there.", "check_against_measurements": {"summary": "The valence offsets were compared with published measurements on 103 pairs, whatever face was measured, and the conduction offsets on 40, many of them derived from measured gaps. They were 0.91 and 0.93 eV off (root mean square). Half of the valence offsets were within 0.38 eV, but 19 missed by over 1 eV, and the worst by 3.9 eV. Sorted afterwards, those with a face that is said to be made neutral by a partly filled plane, or with a warning of a field, did no better than predicting no change, and those with a gap of over 6 eV were about 1.2 eV off. The work and the dipole are unchecked. About a fifth of the library was added after this comparison: most of its magnets, ordered alloys and semimetals, every crystal of over 24 atoms, and those with Pr, Nd or a noble gas.", "properties": {"valence offset": {"bar": "missed, with a mean error in a change of 0.92 eV, against a bar of 0.35 and 1.76 for predicting no change", "least_change_taken_as_resolved": "0.95 eV"}, "conduction offset": {"bar": "missed, with a mean error in a change of 0.70 eV, against a bar of 0.35 and 1.42 for predicting no change", "least_change_taken_as_resolved": "0.95 eV"}}}, "known_limit": "Our DFT code often warns that a k-mesh, which is shifted off Γ, lacks the crystal's symmetry. For 107 bulk crystals with that warning, the HSE06 gaps were within 0.1 eV of VASP's. Its effect on the slabs is untested.", "warnings": ["Nothing tests how far the two crystals would react in time, or whether this interface could be grown. Other faces, endings or oxygen contents can give very different values."], "caution": "Some of these results are doubtful; see the notes after them.", "substrate": {"formula": "LaP", "space_group": "Fm-3m", "lattice_lengths_A": [6.05, 6.05, 6.05], "face": "(100)", "cells_in_the_ending": 1, "outer_planes_before_relaxing": "LaP, LaP at 3.0 Å", "on_the_relaxed_bare_face": "each element's outermost atom lies at a depth of 0.0 Å for P and 0.0 Å for La", "hse06_gap_eV": 0.07, "r2scan_rvv10_gap_without_spin_orbit_coupling_eV": 0.05, "spin_orbit_coupling_included": true, "bare_ionisation_energy_eV": 3.97, "bare_electron_affinity_eV": 3.9}, "film": {"formula": "BPO4", "space_group": "I-4", "lattice_lengths_A": [4.308, 4.308, 6.648], "face": "(100)", "cells_in_the_ending": 1, "outer_planes_before_relaxing": "O, O at 0.5 Å, BP at 1.1 Å, O at 1.7 Å (the cut goes through a plane of O₂, and leaves it partly filled, with O)", "on_the_relaxed_bare_face": "each element's outermost atom lies at a depth of 0.0 Å for O, 1.0 Å for P and 1.4 Å for B", "note": "The lattice lengths are the unstrained crystal's, and the bare levels the strained film's.", "hse06_gap_eV": 9.64, "r2scan_rvv10_gap_without_spin_orbit_coupling_eV": 8.28, "spin_orbit_coupling_included": false, "bare_ionisation_energy_eV": 11.62, "bare_electron_affinity_eV": 1.98}, "fit": "2 cells of BPO₄(100) on 3 of LaP(100), with [010] along [011], in 54.9 Å² and 156 atoms; the film is strained by −0.7% and −3.5% in the plane and +1.2% along its normal", "values": {"valence_offset_eV": -8.07, "conduction_offset_eV": 1.5, "work_of_separation_J_per_m2": 0.32, "shortest_distance_across_A": 2.77, "interface_dipole_eV": -0.42, "alignment": "straddling (type I), with the lower conduction edge in LaP and the higher valence edge in LaP"}, "standard_errors": {}, "definitions": {"valence_offset_eV": "The film's valence edge less the substrate's.", "conduction_offset_eV": "The film's conduction edge less the substrate's.", "work_of_separation_J_per_m2": "The energy to part the interface into two relaxed slabs, with the film still strained.", "shortest_distance_across_A": "The shortest distance between an atom of the substrate and one of the film.", "interface_dipole_eV": "How far joining raises the film's levels against the substrate's, from where a common vacuum level puts them."}, "search": ["the learned potential PET-MAD, with D3's dispersion, relaxed 32 placings, and has a work of separation of 0.82 J/m² for this one", "LaP ends, before relaxing and in one cell of its face, in LaP, LaP at 3.0 Å", "BPO₄ ends, before relaxing and in one cell of its face, in O, O at 0.5 Å, BP at 1.1 Å, O at 1.7 Å (the cut goes through a plane of O₂, and leaves it partly filled, with O)"], "other_endings": [], "bonding": "shortest distance across 2.77 Å (O–La, the film's atom first); contacts within 1.17 times their covalent radii and 0.7 Å of both atoms' shortest: O–La 3.6 per nm² at 2.77–2.82 Å", "structure": {"cell_A": [[4.278, 0.0, 0.0], [0.0, 12.833, 0.0], [0.0, 0.0, 57.6]], "symbols": "La P La P La P La P La P La P La P La P La P La P La P La P La P La P La P La P La P La P La P La P La P La P La P La P O O B P O O O O B P O O O O B P O O O O B P O O O O B P O O O O B P O O O O B P O O O O B P O O O O B P O O O O B P O O O O B P O O O O B P O O O O B P O O O O B P O O O O B P O O O O B P O O O O B P O O O O B P O O", "substrate_atoms": 48, "positions_from_the_learned_potential_A": [[2.14, 2.15, 7.12], [4.28, 0.01, 7.07], [0.0, 0.01, 10.06], [2.13, 2.14, 10.03], [2.14, 2.14, 13.04], [0.0, 0.0, 13.04], [0.0, 0.0, 16.07], [2.14, 2.14, 16.07], [2.14, 2.14, 19.09], [0.0, 0.0, 19.09], [0.0, 0.0, 22.12], [2.14, 2.14, 22.12], [2.14, 2.14, 25.18], [4.27, 12.83, 25.14], [4.26, 12.78, 28.21], [2.14, 2.16, 28.11], [2.14, 6.43, 7.12], [4.28, 4.29, 7.07], [0.0, 4.29, 10.06], [2.13, 6.42, 10.03], [2.14, 6.42, 13.04], [0.0, 4.28, 13.04], [0.0, 4.28, 16.07], [2.14, 6.42, 16.07], [2.14, 6.42, 19.09], [0.0, 4.28, 19.09], [0.0, 4.28, 22.12], [2.14, 6.42, 22.12], [2.15, 6.38, 25.1], [4.28, 4.27, 25.14], [0.0, 4.32, 28.26], [2.15, 6.45, 27.95], [2.14, 10.71, 7.12], [4.28, 8.56, 7.07], [0.0, 8.56, 10.06], [2.13, 10.7, 10.03], [2.14, 10.69, 13.04], [4.28, 8.56, 13.04], [4.28, 8.56, 16.07], [2.14, 10.69, 16.07], [2.14, 10.69, 19.09], [4.28, 8.56, 19.09], [4.28, 8.56, 22.12], [2.14, 10.69, 22.12], [2.14, 10.71, 25.11], [0.0, 8.55, 25.08], [0.02, 8.55, 27.98], [2.14, 10.62, 27.99], [1.16, 11.68, 50.53], [3.61, 0.62, 50.05], [2.79, 1.24, 49.15], [0.56, 12.58, 49.57], [1.5, 0.91, 48.98], [3.32, 8.63, 48.32], [4.24, 11.99, 48.24], [1.59, 10.32, 47.87], [0.56, 11.15, 47.25], [2.68, 9.5, 47.2], [3.81, 10.33, 46.6], [1.21, 11.89, 46.15], [2.06, 8.7, 46.07], [3.72, 0.68, 45.67], [2.7, 1.48, 45.02], [0.56, 12.69, 45.03], [1.66, 0.7, 44.37], [3.34, 8.67, 43.96], [4.2, 11.88, 43.9], [1.6, 10.32, 43.49], [0.56, 11.11, 42.84], [2.7, 9.49, 42.84], [3.8, 10.32, 42.19], [1.2, 11.88, 41.78], [2.06, 8.67, 41.72], [3.74, 0.7, 41.31], [2.7, 1.48, 40.66], [0.56, 12.7, 40.66], [1.66, 0.7, 40.01], [3.34, 8.67, 39.6], [4.2, 11.88, 39.54], [1.6, 10.32, 39.13], [0.56, 11.11, 38.48], [2.7, 9.49, 38.48], [3.8, 10.32, 37.83], [1.2, 11.88, 37.42], [2.06, 8.67, 37.36], [3.74, 0.7, 36.95], [2.7, 1.48, 36.34], [0.57, 12.7, 36.31], [1.68, 0.69, 35.64], [3.34, 8.7, 35.25], [4.18, 11.92, 35.14], [1.54, 10.31, 34.71], [0.51, 11.14, 34.09], [2.69, 9.5, 34.15], [3.76, 10.33, 33.43], [1.14, 11.92, 33.01], [2.06, 8.62, 33.0], [3.96, 1.0, 32.47], [2.66, 1.32, 32.28], [0.61, 12.72, 31.82], [1.88, 0.68, 31.36], [4.26, 12.05, 30.67], [1.16, 5.27, 50.53], [3.61, 7.03, 50.05], [2.79, 7.65, 49.15], [0.56, 6.16, 49.57], [1.5, 7.33, 48.98], [3.32, 2.21, 48.32], [4.24, 5.57, 48.24], [1.59, 3.9, 47.87], [0.56, 4.73, 47.25], [2.68, 3.09, 47.2], [3.81, 3.91, 46.6], [1.21, 5.48, 46.15], [2.06, 2.28, 46.07], [3.72, 7.1, 45.67], [2.7, 7.9, 45.02], [0.56, 6.28, 45.03], [1.66, 7.12, 44.37], [3.34, 2.25, 43.96], [4.2, 5.46, 43.9], [1.6, 3.91, 43.49], [0.56, 4.69, 42.84], [2.7, 3.07, 42.84], [3.8, 3.91, 42.19], [1.2, 5.46, 41.78], [2.06, 2.25, 41.72], [3.74, 7.12, 41.31], [2.7, 7.9, 40.66], [0.56, 6.28, 40.66], [1.66, 7.12, 40.01], [3.34, 2.25, 39.6], [4.2, 5.46, 39.54], [1.6, 3.91, 39.13], [0.56, 4.69, 38.48], [2.7, 3.07, 38.48], [3.8, 3.91, 37.83], [1.2, 5.46, 37.42], [2.06, 2.25, 37.36], [3.74, 7.12, 36.95], [2.69, 7.9, 36.33], [0.57, 6.29, 36.31], [1.68, 7.11, 35.64], [3.37, 2.29, 35.28], [4.19, 5.52, 35.14], [1.61, 3.96, 34.77], [0.57, 4.74, 34.12], [2.74, 3.13, 34.19], [3.83, 3.92, 33.47], [1.2, 5.51, 33.04], [2.08, 2.28, 33.05], [3.83, 7.2, 32.4], [2.55, 7.62, 32.23], [0.56, 6.13, 31.78], [1.72, 7.06, 31.27], [0.01, 5.26, 30.74]], "relaxed_positions_A": [[2.14, 2.15, 7.12], [4.28, 0.01, 7.07], [0.0, 0.01, 10.06], [2.13, 2.14, 10.03], [2.14, 2.14, 13.04], [0.0, 0.0, 13.04], [0.0, 0.0, 16.07], [2.14, 2.14, 16.07], [2.14, 2.14, 19.09], [0.0, 0.0, 19.09], [0.0, 0.0, 22.12], [2.14, 2.14, 22.12], [2.14, 2.14, 25.19], [4.27, 12.84, 25.17], [4.26, 12.78, 28.14], [2.15, 2.14, 28.23], [2.14, 6.43, 7.12], [4.28, 4.29, 7.07], [0.0, 4.29, 10.06], [2.13, 6.42, 10.03], [2.14, 6.42, 13.04], [0.0, 4.28, 13.04], [0.0, 4.28, 16.07], [2.14, 6.42, 16.07], [2.14, 6.42, 19.09], [0.0, 4.28, 19.09], [0.0, 4.28, 22.12], [2.14, 6.42, 22.12], [2.14, 6.39, 25.13], [4.28, 4.26, 25.18], [-0.0, 4.31, 28.2], [2.14, 6.44, 28.07], [2.14, 10.71, 7.12], [4.28, 8.56, 7.07], [0.0, 8.56, 10.06], [2.13, 10.7, 10.03], [2.14, 10.69, 13.04], [4.28, 8.56, 13.04], [4.28, 8.56, 16.07], [2.14, 10.69, 16.07], [2.14, 10.69, 19.09], [4.28, 8.56, 19.09], [4.28, 8.56, 22.12], [2.14, 10.69, 22.12], [2.14, 10.71, 25.12], [-0.0, 8.55, 25.11], [0.01, 8.55, 27.99], [2.14, 10.65, 28.09], [1.16, 11.71, 50.58], [3.6, 0.64, 50.1], [2.78, 1.26, 49.19], [0.55, 12.6, 49.62], [1.49, 0.94, 49.03], [3.31, 8.65, 48.37], [4.23, 12.01, 48.29], [1.58, 10.34, 47.92], [0.56, 11.17, 47.29], [2.68, 9.53, 47.25], [3.8, 10.35, 46.65], [1.21, 11.92, 46.2], [2.05, 8.72, 46.11], [3.71, 0.71, 45.72], [2.69, 1.51, 45.06], [0.55, 12.72, 45.07], [1.65, 0.72, 44.42], [3.33, 8.69, 44.01], [4.19, 11.9, 43.95], [1.59, 10.35, 43.53], [0.55, 11.13, 42.89], [2.69, 9.51, 42.89], [3.79, 10.35, 42.24], [1.19, 11.9, 41.83], [2.05, 8.69, 41.77], [3.73, 0.72, 41.35], [2.69, 1.51, 40.71], [0.55, 12.72, 40.71], [1.65, 0.72, 40.06], [3.33, 8.69, 39.65], [4.19, 11.9, 39.59], [1.59, 10.35, 39.17], [0.55, 11.13, 38.53], [2.69, 9.51, 38.53], [3.79, 10.35, 37.88], [1.19, 11.9, 37.47], [2.05, 8.69, 37.41], [3.73, 0.72, 36.99], [2.69, 1.51, 36.35], [0.55, 12.71, 36.34], [1.67, 0.7, 35.7], [3.33, 8.72, 35.3], [4.17, 11.91, 35.21], [1.55, 10.32, 34.75], [0.52, 11.16, 34.11], [2.69, 9.51, 34.16], [3.77, 10.34, 33.48], [1.14, 11.98, 33.12], [2.08, 8.61, 33.05], [3.98, 1.04, 32.47], [2.68, 1.32, 32.25], [0.6, 12.7, 31.84], [1.88, 0.64, 31.39], [4.24, 11.94, 30.79], [1.16, 5.29, 50.58], [3.6, 7.06, 50.1], [2.78, 7.68, 49.19], [0.55, 6.18, 49.62], [1.49, 7.35, 49.03], [3.31, 2.24, 48.37], [4.23, 5.59, 48.29], [1.58, 3.92, 47.92], [0.56, 4.76, 47.29], [2.68, 3.11, 47.25], [3.8, 3.93, 46.65], [1.21, 5.5, 46.2], [2.05, 2.31, 46.11], [3.71, 7.12, 45.72], [2.69, 7.92, 45.06], [0.55, 6.3, 45.07], [1.65, 7.14, 44.42], [3.33, 2.28, 44.01], [4.19, 5.49, 43.95], [1.59, 3.93, 43.53], [0.55, 4.71, 42.89], [2.69, 3.1, 42.89], [3.79, 3.93, 42.24], [1.19, 5.49, 41.83], [2.05, 2.28, 41.77], [3.73, 7.14, 41.35], [2.69, 7.92, 40.71], [0.55, 6.3, 40.71], [1.65, 7.14, 40.06], [3.33, 2.28, 39.65], [4.19, 5.49, 39.59], [1.59, 3.93, 39.17], [0.55, 4.71, 38.53], [2.69, 3.1, 38.53], [3.79, 3.93, 37.88], [1.19, 5.49, 37.47], [2.05, 2.28, 37.41], [3.73, 7.14, 36.99], [2.69, 7.92, 36.35], [0.56, 6.31, 36.34], [1.67, 7.12, 35.7], [3.34, 2.31, 35.32], [4.18, 5.51, 35.22], [1.59, 3.95, 34.81], [0.57, 4.75, 34.14], [2.72, 3.13, 34.19], [3.82, 3.93, 33.52], [1.18, 5.57, 33.15], [2.09, 2.28, 33.07], [3.9, 7.29, 32.39], [2.61, 7.63, 32.22], [0.58, 6.14, 31.82], [1.79, 7.0, 31.33], [-0.0, 5.21, 30.87]], "largest_force_eV_per_A": 0.103}, "notes_on_the_results": {"warnings": ["r²SCAN all but closes LaP's gap, so its edges are less sure.", "BPO₄'s bare levels, and so the dipole, are those of its partly filled plane, and may be far from a real surface's. So may the line-up, where the crystals hardly bond."]}, "run_times": ["structure search with the learned potential PET-MAD and D3 (156 atoms): 513 s on 16 vCPUs (AMD EPYC).", "r²SCAN+rVV10 potentials and edges of a bulk crystal in our DFT code, 2 runs (2 to 6 atoms): 5 to 7 s each on 16 vCPUs (AMD EPYC).", "HSE06 band edges of a bulk crystal in our DFT code, 2 runs (2 to 6 atoms): 6 to 7 s each on 16 vCPUs (AMD EPYC).", "r²SCAN+rVV10 relaxation of a slab in our DFT code, 3 runs (48 to 156 atoms): 30 to 1,154 s each on 16 vCPUs (AMD EPYC, Intel Xeon).", "r²SCAN+rVV10 single point of a slab in our DFT code, 3 runs (48 to 156 atoms): 27 to 409 s each on 16 vCPUs (AMD EPYC, Intel Xeon)."]}